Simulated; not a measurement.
{"material": "Fm-3m CaF₂(111) on P6₃/mmc MoS₂(0001)", "family": "junctions of semiconductors and insulators", "design": {"substrate": "MoS2", "film": "CaF2", "fit": 1}, "method": "One abrupt interface between two stoichiometric slabs in vacuum, at 0 K, with the film strained to the substrate. Indices are on the axes of each space group's standard setting. Each crystal was relaxed beforehand in r²SCAN+rVV10 in VASP. The learned potential PET-MAD ranked its faces and endings, and with D3 chose the arrangement, and but for magnetic metals and some other magnets set the film's thinning and inner displacements and each slab's far face, which DFT holds as they are. r²SCAN+rVV10 in our DFT code (PAW, 480 eV, dipole correction) relaxed up to 6 Å on each side of the interface, and the same atoms of each slab alone, for up to three pairs of endings. The values are those of the pair with the highest work of separation less the cost of its two cuts, which is the potential's less what the bare slabs gain in DFT. Band edges are those of the unstrained bulk crystals in HSE06, plus any spin–orbit shift from r²SCAN in VASP, lined up by the atoms' potentials in each slab's middle, and followed to the interface along any field there.", "check_against_measurements": {"summary": "The valence offsets were compared with published measurements on 103 pairs, whatever face was measured, and the conduction offsets on 40, many of them derived from measured gaps. They were 0.91 and 0.93 eV off (root mean square). Half of the valence offsets were within 0.38 eV, but 19 missed by over 1 eV, and the worst by 3.9 eV. Sorted afterwards, those with a face that is said to be made neutral by a partly filled plane, or with a warning of a field, did no better than predicting no change, and those with a gap of over 6 eV were about 1.2 eV off. The work and the dipole are unchecked. About a fifth of the library was added after this comparison: most of its magnets, ordered alloys and semimetals, every crystal of over 24 atoms, and those with Pr, Nd or a noble gas.", "properties": {"valence offset": {"bar": "missed, with a mean error in a change of 0.92 eV, against a bar of 0.35 and 1.76 for predicting no change", "least_change_taken_as_resolved": "0.95 eV"}, "conduction offset": {"bar": "missed, with a mean error in a change of 0.70 eV, against a bar of 0.35 and 1.42 for predicting no change", "least_change_taken_as_resolved": "0.95 eV"}}}, "known_limit": "Our DFT code often warns that a k-mesh, which is shifted off Γ, lacks the crystal's symmetry. For 107 bulk crystals with that warning, the HSE06 gaps were within 0.1 eV of VASP's. Its effect on the slabs is untested.", "warnings": ["Nothing tests how far the two crystals would react in time, or whether this interface could be grown. Other faces, endings or oxygen contents can give very different values."], "substrate": {"formula": "MoS2", "space_group": "P6_3/mmc", "lattice_lengths_A": [3.175, 3.175, 12.402], "face": "(0001)", "cells_in_the_ending": 1, "outer_planes_before_relaxing": "S, Mo at 1.6 Å", "on_the_relaxed_bare_face": "each element's outermost atom lies at a depth of 0.0 Å for S and 1.6 Å for Mo", "hse06_gap_eV": 1.45, "r2scan_rvv10_gap_without_spin_orbit_coupling_eV": 1.01, "spin_orbit_coupling_included": true, "bare_ionisation_energy_eV": 5.73, "bare_electron_affinity_eV": 4.29}, "film": {"formula": "CaF2", "space_group": "Fm-3m", "lattice_lengths_A": [5.427, 5.427, 5.427], "face": "(111)", "cells_in_the_ending": 1, "outer_planes_before_relaxing": "F, Ca at 0.8 Å, F at 1.6 Å", "on_the_relaxed_bare_face": "each element's outermost atom lies at a depth of 0.0 Å for F and 0.9 Å for Ca", "note": "The lattice lengths are the unstrained crystal's, and the bare levels the strained film's.", "hse06_gap_eV": 9.49, "r2scan_rvv10_gap_without_spin_orbit_coupling_eV": 7.94, "spin_orbit_coupling_included": false, "bare_ionisation_energy_eV": 10.03, "bare_electron_affinity_eV": 0.54}, "fit": "3 cells of CaF₂(111) on 4 of MoS₂(0001), with [11-2] along [11-20], in 34.9 Å² and 102 atoms; the film is strained by −4.5% and −4.5% in the plane and +5.0% along its normal", "values": {"valence_offset_eV": -4.16, "conduction_offset_eV": 3.88, "work_of_separation_J_per_m2": 0.25, "shortest_distance_across_A": 3.01, "interface_dipole_eV": 0.13, "alignment": "straddling (type I), with the lower conduction edge in MoS₂ and the higher valence edge in MoS₂"}, "standard_errors": {}, "definitions": {"valence_offset_eV": "The film's valence edge less the substrate's.", "conduction_offset_eV": "The film's conduction edge less the substrate's.", "work_of_separation_J_per_m2": "The energy to part the interface into two relaxed slabs, with the film still strained.", "shortest_distance_across_A": "The shortest distance between an atom of the substrate and one of the film.", "interface_dipole_eV": "How far joining raises the film's levels against the substrate's, from where a common vacuum level puts them."}, "search": ["the learned potential PET-MAD, with D3's dispersion, relaxed 32 placings, and has a work of separation of 0.28 J/m² for this one", "MoS₂ ends, before relaxing and in one cell of its face, in S, Mo at 1.6 Å", "CaF₂ ends, before relaxing and in one cell of its face, in F, Ca at 0.8 Å, F at 1.6 Å"], "other_endings": [], "bonding": "shortest distance across 3.01 Å (F–S, the film's atom first); contacts within 1.17 times their covalent radii and 0.7 Å of both atoms' shortest: none", "structure": {"cell_A": [[6.35, 0.0, 0.0], [-3.175, 5.499, 0.0], [0.0, 0.0, 56.0]], "symbols": "S Mo S S Mo S S Mo S S Mo S S Mo S S Mo S S Mo S S Mo S S Mo S S Mo S S Mo S S Mo S S Mo S S Mo S S Mo S S Mo S F Ca F F Ca F F Ca F F Ca F F Ca F F Ca F F Ca F F Ca F F Ca F F Ca F F Ca F F Ca F F Ca F F Ca F F Ca F F Ca F F Ca F F Ca F", "substrate_atoms": 48, "positions_from_the_learned_potential_A": [[1.59, 0.92, 6.62], [-0.0, 1.83, 8.17], [1.59, 0.92, 9.73], [-0.0, 1.83, 12.78], [1.59, 0.92, 14.33], [-0.0, 1.83, 15.89], [1.59, 0.92, 18.98], [-0.0, 1.83, 20.53], [1.59, 0.92, 22.09], [0.02, 1.82, 25.11], [1.61, 0.9, 26.66], [0.02, 1.82, 28.22], [-0.0, 3.67, 6.62], [-1.59, 4.58, 8.17], [-0.0, 3.67, 9.73], [-1.59, 4.58, 12.78], [-0.0, 3.67, 14.33], [-1.59, 4.58, 15.89], [-0.0, 3.67, 18.98], [-1.59, 4.58, 20.53], [-0.0, 3.67, 22.09], [-1.57, 4.57, 25.11], [0.02, 3.65, 26.66], [-1.57, 4.56, 28.21], [4.76, 0.92, 6.62], [3.17, 1.83, 8.17], [4.76, 0.92, 9.73], [3.17, 1.83, 12.78], [4.76, 0.92, 14.33], [3.17, 1.83, 15.89], [4.76, 0.92, 18.98], [3.17, 1.83, 20.53], [4.76, 0.92, 22.09], [3.19, 1.82, 25.11], [4.78, 0.91, 26.67], [3.19, 1.82, 28.22], [3.17, 3.67, 6.62], [1.59, 4.58, 8.17], [3.17, 3.67, 9.73], [1.59, 4.58, 12.78], [3.17, 3.67, 14.33], [1.59, 4.58, 15.89], [3.17, 3.67, 18.98], [1.59, 4.58, 20.53], [3.17, 3.67, 22.09], [1.6, 4.57, 25.11], [3.19, 3.65, 26.66], [1.6, 4.58, 28.22], [0.46, 1.57, 49.38], [4.69, 1.57, 48.49], [2.58, 5.24, 47.62], [4.69, 1.57, 46.06], [2.57, 5.23, 45.21], [0.46, 1.57, 44.34], [2.57, 5.24, 42.77], [0.46, 1.57, 41.91], [4.69, 1.57, 41.05], [0.46, 1.57, 39.48], [4.69, 1.57, 38.62], [2.57, 5.24, 37.76], [4.69, 1.57, 36.18], [2.57, 5.24, 35.34], [0.46, 1.58, 34.46], [2.57, 5.24, 32.9], [0.45, 1.58, 32.06], [4.69, 1.58, 31.13], [3.64, 3.4, 49.38], [1.52, 3.4, 48.49], [2.58, 1.57, 47.62], [1.51, 3.4, 46.06], [2.57, 1.57, 45.21], [3.63, 3.4, 44.34], [2.57, 1.57, 42.77], [3.63, 3.4, 41.91], [1.52, 3.4, 41.05], [3.63, 3.4, 39.48], [1.52, 3.4, 38.62], [2.57, 1.57, 37.76], [1.51, 3.41, 36.18], [2.57, 1.57, 35.34], [3.63, 3.41, 34.46], [2.58, 1.58, 32.9], [3.63, 3.41, 32.05], [1.51, 3.4, 31.14], [0.46, 5.24, 49.38], [-1.66, 5.23, 48.49], [-0.6, 3.4, 47.62], [-1.66, 5.23, 46.06], [-0.61, 3.4, 45.21], [0.46, 5.23, 44.34], [-0.6, 3.4, 42.77], [0.46, 5.24, 41.91], [-1.66, 5.24, 41.05], [0.46, 5.24, 39.48], [-1.66, 5.24, 38.62], [-0.6, 3.4, 37.76], [-1.66, 5.24, 36.18], [-0.6, 3.41, 35.34], [0.46, 5.24, 34.46], [-0.61, 3.41, 32.9], [0.46, 5.24, 32.06], [-1.66, 5.26, 31.16]], "relaxed_positions_A": [[1.59, 0.92, 6.62], [-0.0, 1.83, 8.17], [1.59, 0.92, 9.73], [0.0, 1.83, 12.78], [1.59, 0.92, 14.33], [0.0, 1.83, 15.89], [1.59, 0.92, 18.98], [0.0, 1.83, 20.53], [1.59, 0.92, 22.09], [0.01, 1.82, 25.17], [1.6, 0.9, 26.72], [0.01, 1.82, 28.28], [-0.0, 3.67, 6.62], [-1.59, 4.58, 8.17], [-0.0, 3.67, 9.73], [-1.59, 4.58, 12.78], [0.0, 3.67, 14.33], [-1.59, 4.58, 15.89], [0.0, 3.67, 18.98], [-1.59, 4.58, 20.53], [0.0, 3.67, 22.09], [-1.58, 4.56, 25.17], [0.01, 3.65, 26.72], [-1.58, 4.56, 28.27], [4.76, 0.92, 6.62], [3.17, 1.83, 8.17], [4.76, 0.92, 9.73], [3.17, 1.83, 12.78], [4.76, 0.92, 14.33], [3.17, 1.83, 15.89], [4.76, 0.92, 18.98], [3.17, 1.83, 20.53], [4.76, 0.92, 22.09], [3.18, 1.82, 25.17], [4.77, 0.91, 26.73], [3.18, 1.82, 28.28], [3.17, 3.67, 6.62], [1.59, 4.58, 8.17], [3.17, 3.67, 9.73], [1.59, 4.58, 12.78], [3.17, 3.67, 14.33], [1.59, 4.58, 15.89], [3.17, 3.67, 18.98], [1.59, 4.58, 20.53], [3.17, 3.67, 22.09], [1.6, 4.57, 25.17], [3.18, 3.65, 26.72], [1.59, 4.58, 28.28], [0.46, 1.57, 49.35], [4.69, 1.57, 48.45], [2.58, 5.24, 47.58], [4.69, 1.57, 46.03], [2.57, 5.24, 45.18], [0.45, 1.57, 44.31], [2.57, 5.24, 42.74], [0.46, 1.58, 41.88], [4.69, 1.58, 41.02], [0.46, 1.58, 39.45], [4.69, 1.58, 38.59], [2.57, 5.24, 37.73], [4.69, 1.58, 36.17], [2.57, 5.24, 35.31], [0.45, 1.58, 34.45], [2.57, 5.24, 32.9], [0.45, 1.58, 32.04], [4.69, 1.58, 31.16], [3.63, 3.41, 49.35], [1.52, 3.41, 48.45], [2.58, 1.58, 47.58], [1.51, 3.4, 46.03], [2.57, 1.57, 45.18], [3.63, 3.41, 44.31], [2.57, 1.58, 42.74], [3.63, 3.41, 41.88], [1.51, 3.41, 41.02], [3.63, 3.41, 39.45], [1.51, 3.41, 38.59], [2.57, 1.58, 37.73], [1.51, 3.41, 36.17], [2.57, 1.58, 35.31], [3.63, 3.41, 34.45], [2.57, 1.58, 32.91], [3.63, 3.41, 32.04], [1.51, 3.4, 31.17], [0.46, 5.24, 49.35], [-1.66, 5.24, 48.45], [-0.6, 3.41, 47.58], [-1.66, 5.24, 46.03], [-0.61, 3.41, 45.18], [0.45, 5.24, 44.31], [-0.6, 3.41, 42.74], [0.46, 5.24, 41.88], [-1.66, 5.24, 41.02], [0.46, 5.24, 39.45], [-1.66, 5.24, 38.59], [-0.6, 3.41, 37.73], [-1.66, 5.24, 36.17], [-0.6, 3.41, 35.31], [0.45, 5.24, 34.45], [-0.61, 3.41, 32.9], [0.46, 5.24, 32.04], [-1.66, 5.26, 31.19]], "largest_force_eV_per_A": 0.069}, "notes_on_the_results": {"warnings": ["In the slab of CaF₂, the elements' potentials have shifted from the bulk's by amounts that differ by 0.37 eV, and their mean places its edges."]}, "run_times": ["structure search with the learned potential PET-MAD and D3 (102 atoms): 160 s on 16 vCPUs (Intel Xeon).", "r²SCAN+rVV10 potentials and edges of a bulk crystal in our DFT code, 2 runs (3 to 6 atoms): 5 to 9 s each on 16 vCPUs (Intel Xeon).", "HSE06 band edges of a bulk crystal in our DFT code, 2 runs (3 to 6 atoms): 5 to 6 s each on 16 vCPUs (AMD EPYC, Intel Xeon).", "r²SCAN+rVV10 relaxation of a slab in our DFT code, 3 runs (48 to 102 atoms): 27 to 310 s each on 16 vCPUs (AMD EPYC).", "r²SCAN+rVV10 single point of a slab in our DFT code, 3 runs (48 to 102 atoms): 23 to 117 s each on 16 vCPUs (AMD EPYC)."]}